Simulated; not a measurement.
{"series": "Thermal ALD from Ru(CH2CHCHCH2)(PhEt) and O3", "what_changes": "the film or its face", "about": "These values are gathered from the members' own records, and the series may have further members that aren't given here. A pair of members is compared in the methods that have both. The methods disagree on it if two put it in opposite orders, each by more than any stated margin, and it's otherwise too close to tell if one is within that margin. Signs are counted likewise. A percentage is null where the mean size is within the margin. Agreement between methods doesn't show that they're right.", "quantities": [{"quantity": "the lowest temperature at which the film grows, limited or not, in K", "methods_and_checks": ["Our own mean-field simulations of thermal ALD on one face of the film, every 25 °C from 50 to 650 °C, with rate constants from plane-wave DFT: rev-vdW-DF2's structures and vibrations, and each functional's single points. Doses are 10 Pa of the precursor for 2 s and 100 Pa of each co-reactant for 10 s. optB88-vdW is close kin to rev-vdW-DF2, and RPBE has no dispersion, which can give a molecule a false barrier to landing. The model has only the film's own surface and buries free carbon only where a quantity says so, so it can miss the decomposition that ends a real window. It assumes that by-products never return, so that an uphill cycle can run, that a dose of Si or B limits itself, and that just one layer of a compound film can react in a cycle, and mixes freely. It also assumes that H and a co-reactant's own species don't crowd the precursor's, though in DFT's layers they do. Many windows rest on that, so a note gives rev-vdW-DF2's value with shared crowding where it differs. Each cycle has its own list of steps, whose choice can change a carbon-bearing precursor's growth hundreds of times, and decide whether there is any. A full layer can jam, since a step's products need their whole size in it, which can give a false lack of growth. Growth can be very sensitive to those sizes: making one residue 7% smaller cut one cycle's a hundredfold, and giving fragments that differ only in H their own sizes, in place of one, moved some onsets by over 200 K, in several functionals alike. Growth counts as the film's where it's near its composition, the precursor doesn't go on depositing with its residues, and no one foreign solid stays favoured, with over one atom a nm² of its foreign elements on the face, through all the doses (in unlimited growth, the precursor's) of the last cycle, or of most of the last ones where they swing. One usually is after some dose, so a real film may be impure. Growth doesn't count as self-limited where a longer dose of the precursor, or of a co-reactant with Al or Zn, was found to raise the deposit steeply, to several layers. All four functionals put every checked deposition from a halide, a carbonyl or RuO4 too far uphill, by about half of its enthalpy's mean size, so a lack of growth, or etching, may be false even where they agree. This model missed our pass mark against published processes (70% of each outcome right, and temperatures within 50 K, better than guessing their median and 75% in order). So did an earlier version, whose cases guided its changes. It ran at its own doses, on flat faces, and is fitted to no case, but wasn't built blind to any. Growth counted, self-limited or not, at any temperature that the paper tried, unless one foreign solid stayed favoured. The figures are rev-vdW-DF2's. Its new cases are too few for a pass. Of 6 processes that grew the metal, it grew it in 3, but all of those are just old cases with one more dose. In 6 that grew an oxide or a nitride, it grew no metal, but nothing else either. For 7 precursors, its temperatures of decomposition were a mean 219 K from the published ones (42% of the absolute temperature; +162 K with its sign), or 120 K (23%; +40 K) if their carbon can become graphite, against 85 K for guessing their median. Many of the published ones are only upper bounds, and one is disputed. On the old cases, which are no test of the changes, it grew the metal in 19 of the 24 that did (RPBE in 4, and rev-vdW-DF2 in 2 if every adsorbate crowds every other), and wrongly in 3 of the 11 that didn't. It was off by 78 K (16%; +58 K) in 18 lowest reported temperatures of growth, against 47 K for guessing, and by 267 K (50%; +255 K) in 8 of decomposition, or 126 K (24%; +37 K) with graphite, against 86 K. Temperatures outside 50 to 650 °C count as those ends, and without graphite 9 of the 15 precursors didn't decompose below 650 °C. Most of the processes that grew the metal burn the ligands of Ru, Rh or Ir, and none confirms the model's growth from a chloride, or of a silicide or an aluminide. The model also missed our pass mark on published processes for Co, Cu, Ni, Pt, W and four nitrides, with no silicide or aluminide among them. They were listed beforehand, but the model was then changed after runs on closely related cycles, and a few weren't calculated. In rev-vdW-DF2 it grew the metal in 13 of 15 that did (7 if every adsorbate crowds every other, and 4 in RPBE), though two of those were only a Cu precursor's own decomposition. The count stayed at 13 until more of nitrogen's steps were added, which made it 14, but that came after these results had been seen, so the gain is no test. It grew the metal in just 2 of 12 more that had been set aside as poorer tests. It grew a conducting nitride in 2 of 10 that did, and only from 450 °C. Of 28 that gave an oxide, another nitride or nothing, it wrongly grew the conductor in 11 (4 with that crowding), and nothing in 14. With O₂ or O₃ as the only co-reactant, all 12 processes of Co, Cu, Ni and W really gave oxides, but it gave the metal in 7. It was off by a mean 122 K (23% of the absolute temperature; +89 K with its sign) in 11 lowest reported temperatures of growth, most of all on the nitrides, against 79 K for guessing their median. In 11 temperatures of decomposition, many only bounds and none on Cu or Ni, it was off by 264 K (51%; +264 K), or 135 K (26%; +84 K) with graphite, against 66 K. Those figures count as 650 °C the 2 that didn't grow below that, and the 7 that didn't decompose (1 with graphite)."], "members": [{"member": "Ru(0001)", "note": "With shared crowding, none. How much of it would form wasn't calculated. At 350 °C rev-vdW-DF2 favours solid C after Ru(CH2CHCHCH2)(PhEt), by 0.79 eV an atom; and RuO2 after O3, by 0.77 eV an atom. The model keeps such atoms on top, for another dose to remove, so a real film may be less pure, or that solid. As the precursor lands, a ligand already lets go of much of its hold on the metal, so its binding includes that, and its first barriers aren't those of the whole molecule. Whether a search finds such a form is partly chance, and can make similar precursors' binding differ by over 2 eV. The precursor's carbon has no sink in the model's main runs, so any that stays shuts the face, and limits the growth by assumption. A lack of deposition by the precursor alone, or a window's upper end, is therefore no sign that it's stable. In the other limit, if its carbon can also become graphite with no barrier, which may be too easy, the precursor alone first goes on depositing at 200 °C in rev-vdW-DF2. Only bare C atoms and chains become graphite, so any other fragments can jam the face, and delay that by over 100 K. ", "r²SCAN+rVV10": 623.0, "optB88-vdW": 623.0}, {"member": "Ru(10-11)", "note": "With shared crowding, none. At 300 °C rev-vdW-DF2 favours solid C after Ru(CH2CHCHCH2)(PhEt), by 0.68 eV an atom; and RuO2 after O3, by 0.71 eV an atom. The model keeps such atoms on top, for another dose to remove, so a real film may be less pure, or that solid. As the precursor lands, a ligand already lets go of much of its hold on the metal, so its binding includes that, and its first barriers aren't those of the whole molecule. Whether a search finds such a form is partly chance, and can make similar precursors' binding differ by over 2 eV. The precursor's carbon has no sink in the model's main runs, so any that stays shuts the face, and limits the growth by assumption. A lack of deposition by the precursor alone, or a window's upper end, is therefore no sign that it's stable. In the other limit, if its carbon can also become graphite with no barrier, which may be too easy, the precursor alone first goes on depositing at 400 °C in rev-vdW-DF2. Only bare C atoms and chains become graphite, so any other fragments can jam the face, and delay that by over 100 K. RuO3 leaves as fast as its vapour pressure in the model allows at 650 °C in r²SCAN+rVV10. That rate is an upper bound, and the pressure can be several powers of ten off, so any etching, onset or end of growth there is unsure. Near or below the simulated amounts of O*, DFT's layers rebuild the face or react, so their saturation is unsure, and a real face may go on reacting."}, {"member": "Ru(10-15)", "note": "With shared crowding, none. How much of it would form wasn't calculated. At 250 °C rev-vdW-DF2 favours solid C after Ru(CH2CHCHCH2)(PhEt), by 0.44 eV an atom; and RuO2 after O3, by 0.72 eV an atom. The model keeps such atoms on top, for another dose to remove, so a real film may be less pure, or that solid. In the model all sites are alike, and each fragment and top has the best place that was found, so on this face every site can act as the step's edge, and the terraces have no paths of their own. As the precursor lands, a ligand already lets go of much of its hold on the metal, so its binding includes that, and its first barriers aren't those of the whole molecule. Whether a search finds such a form is partly chance, and can make similar precursors' binding differ by over 2 eV. The precursor's carbon has no sink in the model's main runs, so any that stays shuts the face, and limits the growth by assumption. A lack of deposition by the precursor alone, or a window's upper end, is therefore no sign that it's stable. In the other limit, if its carbon can also become graphite with no barrier, which may be too easy, the precursor alone first goes on depositing at 625 °C in rev-vdW-DF2. Only bare C atoms and chains become graphite, so any other fragments can jam the face, and delay that by over 100 K. RuO2 or RuO3 leaves as fast as its vapour pressure in the model allows at 550 to 650 °C in rev-vdW-DF2; 600 to 650 °C in r²SCAN+rVV10; 525 to 650 °C in optB88-vdW; 400 to 600 °C in RPBE. That rate is an upper bound, and the pressure can be several powers of ten off, so any etching, onset or end of growth there is unsure. Growth counts as self-limited at 400 to 500 °C in rev-vdW-DF2; 375 to 525 °C in r²SCAN+rVV10; 525 °C in optB88-vdW, though it's unlimited at a lower temperature. Only thresholds tell the two apart, so it may still rise in step with the dose. Up to 400 °C the film is etched as RuO4 in only some functionals (200 and 325 to 400 °C in RPBE), so that may be their error. Near or below the simulated amounts of O*, DFT's layers rebuild the face or react, so their saturation is unsure, and a real face may go on reacting.", "rev-vdW-DF2": 448.0, "optB88-vdW": 798.0, "RPBE": 498.0}]}, {"quantity": "the lowest temperature at which one dose of the precursor by itself leaves a C atom a nm² in broken ligands, in K", "methods_and_checks": ["Our own mean-field simulations of thermal ALD on one face of the film, every 25 °C from 50 to 650 °C, with rate constants from plane-wave DFT: rev-vdW-DF2's structures and vibrations, and each functional's single points. Doses are 10 Pa of the precursor for 2 s and 100 Pa of each co-reactant for 10 s. optB88-vdW is close kin to rev-vdW-DF2, and RPBE has no dispersion, which can give a molecule a false barrier to landing. The model has only the film's own surface and buries free carbon only where a quantity says so, so it can miss the decomposition that ends a real window. It assumes that by-products never return, so that an uphill cycle can run, that a dose of Si or B limits itself, and that just one layer of a compound film can react in a cycle, and mixes freely. It also assumes that H and a co-reactant's own species don't crowd the precursor's, though in DFT's layers they do. Many windows rest on that, so a note gives rev-vdW-DF2's value with shared crowding where it differs. Each cycle has its own list of steps, whose choice can change a carbon-bearing precursor's growth hundreds of times, and decide whether there is any. A full layer can jam, since a step's products need their whole size in it, which can give a false lack of growth. Growth can be very sensitive to those sizes: making one residue 7% smaller cut one cycle's a hundredfold, and giving fragments that differ only in H their own sizes, in place of one, moved some onsets by over 200 K, in several functionals alike. Growth counts as the film's where it's near its composition, the precursor doesn't go on depositing with its residues, and no one foreign solid stays favoured, with over one atom a nm² of its foreign elements on the face, through all the doses (in unlimited growth, the precursor's) of the last cycle, or of most of the last ones where they swing. One usually is after some dose, so a real film may be impure. Growth doesn't count as self-limited where a longer dose of the precursor, or of a co-reactant with Al or Zn, was found to raise the deposit steeply, to several layers. All four functionals put every checked deposition from a halide, a carbonyl or RuO4 too far uphill, by about half of its enthalpy's mean size, so a lack of growth, or etching, may be false even where they agree. This model missed our pass mark against published processes (70% of each outcome right, and temperatures within 50 K, better than guessing their median and 75% in order). So did an earlier version, whose cases guided its changes. It ran at its own doses, on flat faces, and is fitted to no case, but wasn't built blind to any. Growth counted, self-limited or not, at any temperature that the paper tried, unless one foreign solid stayed favoured. The figures are rev-vdW-DF2's. Its new cases are too few for a pass. Of 6 processes that grew the metal, it grew it in 3, but all of those are just old cases with one more dose. In 6 that grew an oxide or a nitride, it grew no metal, but nothing else either. For 7 precursors, its temperatures of decomposition were a mean 219 K from the published ones (42% of the absolute temperature; +162 K with its sign), or 120 K (23%; +40 K) if their carbon can become graphite, against 85 K for guessing their median. Many of the published ones are only upper bounds, and one is disputed. On the old cases, which are no test of the changes, it grew the metal in 19 of the 24 that did (RPBE in 4, and rev-vdW-DF2 in 2 if every adsorbate crowds every other), and wrongly in 3 of the 11 that didn't. It was off by 78 K (16%; +58 K) in 18 lowest reported temperatures of growth, against 47 K for guessing, and by 267 K (50%; +255 K) in 8 of decomposition, or 126 K (24%; +37 K) with graphite, against 86 K. Temperatures outside 50 to 650 °C count as those ends, and without graphite 9 of the 15 precursors didn't decompose below 650 °C. Most of the processes that grew the metal burn the ligands of Ru, Rh or Ir, and none confirms the model's growth from a chloride, or of a silicide or an aluminide. The model also missed our pass mark on published processes for Co, Cu, Ni, Pt, W and four nitrides, with no silicide or aluminide among them. They were listed beforehand, but the model was then changed after runs on closely related cycles, and a few weren't calculated. In rev-vdW-DF2 it grew the metal in 13 of 15 that did (7 if every adsorbate crowds every other, and 4 in RPBE), though two of those were only a Cu precursor's own decomposition. The count stayed at 13 until more of nitrogen's steps were added, which made it 14, but that came after these results had been seen, so the gain is no test. It grew the metal in just 2 of 12 more that had been set aside as poorer tests. It grew a conducting nitride in 2 of 10 that did, and only from 450 °C. Of 28 that gave an oxide, another nitride or nothing, it wrongly grew the conductor in 11 (4 with that crowding), and nothing in 14. With O₂ or O₃ as the only co-reactant, all 12 processes of Co, Cu, Ni and W really gave oxides, but it gave the metal in 7. It was off by a mean 122 K (23% of the absolute temperature; +89 K with its sign) in 11 lowest reported temperatures of growth, most of all on the nitrides, against 79 K for guessing their median. In 11 temperatures of decomposition, many only bounds and none on Cu or Ni, it was off by 264 K (51%; +264 K), or 135 K (26%; +84 K) with graphite, against 66 K. Those figures count as 650 °C the 2 that didn't grow below that, and the 7 that didn't decompose (1 with graphite)."], "members": [{"member": "Ru(0001)", "note": "Perhaps lower in rev-vdW-DF2, r²SCAN+rVV10, optB88-vdW and RPBE. As the precursor lands, a ligand already lets go of much of its hold on the metal, so its binding includes that, and its first barriers aren't those of the whole molecule. Whether a search finds such a form is partly chance, and can make similar precursors' binding differ by over 2 eV. The precursor's carbon has no sink in the model's main runs, so any that stays shuts the face, and limits the growth by assumption. A lack of deposition by the precursor alone, or a window's upper end, is therefore no sign that it's stable. In the other limit, if its carbon can also become graphite with no barrier, which may be too easy, the precursor alone first goes on depositing at 200 °C in rev-vdW-DF2. Only bare C atoms and chains become graphite, so any other fragments can jam the face, and delay that by over 100 K.", "rev-vdW-DF2": 323.0, "r²SCAN+rVV10": 323.0, "optB88-vdW": 323.0, "RPBE": 323.0}, {"member": "Ru(10-11)", "note": "Perhaps lower in rev-vdW-DF2, r²SCAN+rVV10, optB88-vdW and RPBE. As the precursor lands, a ligand already lets go of much of its hold on the metal, so its binding includes that, and its first barriers aren't those of the whole molecule. Whether a search finds such a form is partly chance, and can make similar precursors' binding differ by over 2 eV. The precursor's carbon has no sink in the model's main runs, so any that stays shuts the face, and limits the growth by assumption. A lack of deposition by the precursor alone, or a window's upper end, is therefore no sign that it's stable. In the other limit, if its carbon can also become graphite with no barrier, which may be too easy, the precursor alone first goes on depositing at 400 °C in rev-vdW-DF2. Only bare C atoms and chains become graphite, so any other fragments can jam the face, and delay that by over 100 K.", "rev-vdW-DF2": 323.0, "r²SCAN+rVV10": 323.0, "optB88-vdW": 323.0, "RPBE": 323.0}, {"member": "Ru(10-15)", "note": "Perhaps lower in rev-vdW-DF2, r²SCAN+rVV10, optB88-vdW and RPBE. In the model all sites are alike, and each fragment and top has the best place that was found, so on this face every site can act as the step's edge, and the terraces have no paths of their own. As the precursor lands, a ligand already lets go of much of its hold on the metal, so its binding includes that, and its first barriers aren't those of the whole molecule. Whether a search finds such a form is partly chance, and can make similar precursors' binding differ by over 2 eV. The precursor's carbon has no sink in the model's main runs, so any that stays shuts the face, and limits the growth by assumption. A lack of deposition by the precursor alone, or a window's upper end, is therefore no sign that it's stable. In the other limit, if its carbon can also become graphite with no barrier, which may be too easy, the precursor alone first goes on depositing at 625 °C in rev-vdW-DF2. Only bare C atoms and chains become graphite, so any other fragments can jam the face, and delay that by over 100 K.", "rev-vdW-DF2": 323.0, "r²SCAN+rVV10": 323.0, "optB88-vdW": 323.0, "RPBE": 323.0}], "agreement": {"margin": 25.0, "all methods but RPBE": {"on_each_member's_sign": {"agree": 3, "disagree": 0}, "on_each_pair's_order": {"agree": 0, "disagree": 0, "too_close_to_tell": 3}}, "all methods": {"on_each_member's_sign": {"agree": 3, "disagree": 0}, "on_each_pair's_order": {"agree": 0, "disagree": 0, "too_close_to_tell": 3}}, "r²SCAN+rVV10 against rev-vdW-DF2": {"on_each_member's_sign": {"agree": 3, "disagree": 0}, "on_each_pair's_order": {"agree": 0, "disagree": 0, "too_close_to_tell": 3}, "mean_difference": 0.0, "mean_absolute_difference_as_percent_of_the_mean_size": 0.0, "mean_absolute_difference_in_changes_between_members_as_percent_of_their_mean_size": null}, "optB88-vdW against rev-vdW-DF2": {"on_each_member's_sign": {"agree": 3, "disagree": 0}, "on_each_pair's_order": {"agree": 0, "disagree": 0, "too_close_to_tell": 3}, "mean_difference": 0.0, "mean_absolute_difference_as_percent_of_the_mean_size": 0.0, "mean_absolute_difference_in_changes_between_members_as_percent_of_their_mean_size": null}, "RPBE against rev-vdW-DF2": {"on_each_member's_sign": {"agree": 3, "disagree": 0}, "on_each_pair's_order": {"agree": 0, "disagree": 0, "too_close_to_tell": 3}, "mean_difference": 0.0, "mean_absolute_difference_as_percent_of_the_mean_size": 0.0, "mean_absolute_difference_in_changes_between_members_as_percent_of_their_mean_size": null}}}, {"quantity": "the lowest temperature at which the precursor by itself goes on depositing if its carbon can also become graphite with no barrier, in K", "methods_and_checks": ["Our own mean-field simulations of thermal ALD on one face of the film, every 25 °C from 50 to 650 °C, with rate constants from plane-wave DFT: rev-vdW-DF2's structures and vibrations, and each functional's single points. Doses are 10 Pa of the precursor for 2 s and 100 Pa of each co-reactant for 10 s. optB88-vdW is close kin to rev-vdW-DF2, and RPBE has no dispersion, which can give a molecule a false barrier to landing. The model has only the film's own surface and buries free carbon only where a quantity says so, so it can miss the decomposition that ends a real window. It assumes that by-products never return, so that an uphill cycle can run, that a dose of Si or B limits itself, and that just one layer of a compound film can react in a cycle, and mixes freely. It also assumes that H and a co-reactant's own species don't crowd the precursor's, though in DFT's layers they do. Many windows rest on that, so a note gives rev-vdW-DF2's value with shared crowding where it differs. Each cycle has its own list of steps, whose choice can change a carbon-bearing precursor's growth hundreds of times, and decide whether there is any. A full layer can jam, since a step's products need their whole size in it, which can give a false lack of growth. Growth can be very sensitive to those sizes: making one residue 7% smaller cut one cycle's a hundredfold, and giving fragments that differ only in H their own sizes, in place of one, moved some onsets by over 200 K, in several functionals alike. Growth counts as the film's where it's near its composition, the precursor doesn't go on depositing with its residues, and no one foreign solid stays favoured, with over one atom a nm² of its foreign elements on the face, through all the doses (in unlimited growth, the precursor's) of the last cycle, or of most of the last ones where they swing. One usually is after some dose, so a real film may be impure. Growth doesn't count as self-limited where a longer dose of the precursor, or of a co-reactant with Al or Zn, was found to raise the deposit steeply, to several layers. All four functionals put every checked deposition from a halide, a carbonyl or RuO4 too far uphill, by about half of its enthalpy's mean size, so a lack of growth, or etching, may be false even where they agree. This model missed our pass mark against published processes (70% of each outcome right, and temperatures within 50 K, better than guessing their median and 75% in order). So did an earlier version, whose cases guided its changes. It ran at its own doses, on flat faces, and is fitted to no case, but wasn't built blind to any. Growth counted, self-limited or not, at any temperature that the paper tried, unless one foreign solid stayed favoured. The figures are rev-vdW-DF2's. Its new cases are too few for a pass. Of 6 processes that grew the metal, it grew it in 3, but all of those are just old cases with one more dose. In 6 that grew an oxide or a nitride, it grew no metal, but nothing else either. For 7 precursors, its temperatures of decomposition were a mean 219 K from the published ones (42% of the absolute temperature; +162 K with its sign), or 120 K (23%; +40 K) if their carbon can become graphite, against 85 K for guessing their median. Many of the published ones are only upper bounds, and one is disputed. On the old cases, which are no test of the changes, it grew the metal in 19 of the 24 that did (RPBE in 4, and rev-vdW-DF2 in 2 if every adsorbate crowds every other), and wrongly in 3 of the 11 that didn't. It was off by 78 K (16%; +58 K) in 18 lowest reported temperatures of growth, against 47 K for guessing, and by 267 K (50%; +255 K) in 8 of decomposition, or 126 K (24%; +37 K) with graphite, against 86 K. Temperatures outside 50 to 650 °C count as those ends, and without graphite 9 of the 15 precursors didn't decompose below 650 °C. Most of the processes that grew the metal burn the ligands of Ru, Rh or Ir, and none confirms the model's growth from a chloride, or of a silicide or an aluminide. The model also missed our pass mark on published processes for Co, Cu, Ni, Pt, W and four nitrides, with no silicide or aluminide among them. They were listed beforehand, but the model was then changed after runs on closely related cycles, and a few weren't calculated. In rev-vdW-DF2 it grew the metal in 13 of 15 that did (7 if every adsorbate crowds every other, and 4 in RPBE), though two of those were only a Cu precursor's own decomposition. The count stayed at 13 until more of nitrogen's steps were added, which made it 14, but that came after these results had been seen, so the gain is no test. It grew the metal in just 2 of 12 more that had been set aside as poorer tests. It grew a conducting nitride in 2 of 10 that did, and only from 450 °C. Of 28 that gave an oxide, another nitride or nothing, it wrongly grew the conductor in 11 (4 with that crowding), and nothing in 14. With O₂ or O₃ as the only co-reactant, all 12 processes of Co, Cu, Ni and W really gave oxides, but it gave the metal in 7. It was off by a mean 122 K (23% of the absolute temperature; +89 K with its sign) in 11 lowest reported temperatures of growth, most of all on the nitrides, against 79 K for guessing their median. In 11 temperatures of decomposition, many only bounds and none on Cu or Ni, it was off by 264 K (51%; +264 K), or 135 K (26%; +84 K) with graphite, against 66 K. Those figures count as 650 °C the 2 that didn't grow below that, and the 7 that didn't decompose (1 with graphite)."], "members": [{"member": "Ru(0001)", "note": "As the precursor lands, a ligand already lets go of much of its hold on the metal, so its binding includes that, and its first barriers aren't those of the whole molecule. Whether a search finds such a form is partly chance, and can make similar precursors' binding differ by over 2 eV. The precursor's carbon has no sink in the model's main runs, so any that stays shuts the face, and limits the growth by assumption. A lack of deposition by the precursor alone, or a window's upper end, is therefore no sign that it's stable. In the other limit, if its carbon can also become graphite with no barrier, which may be too easy, the precursor alone first goes on depositing at 200 °C in rev-vdW-DF2. Only bare C atoms and chains become graphite, so any other fragments can jam the face, and delay that by over 100 K.", "r²SCAN+rVV10": 498.0, "RPBE": 448.0}, {"member": "Ru(10-11)", "note": "With shared crowding, 623 K. As the precursor lands, a ligand already lets go of much of its hold on the metal, so its binding includes that, and its first barriers aren't those of the whole molecule. Whether a search finds such a form is partly chance, and can make similar precursors' binding differ by over 2 eV. The precursor's carbon has no sink in the model's main runs, so any that stays shuts the face, and limits the growth by assumption. A lack of deposition by the precursor alone, or a window's upper end, is therefore no sign that it's stable. In the other limit, if its carbon can also become graphite with no barrier, which may be too easy, the precursor alone first goes on depositing at 400 °C in rev-vdW-DF2. Only bare C atoms and chains become graphite, so any other fragments can jam the face, and delay that by over 100 K.", "rev-vdW-DF2": 673.0, "r²SCAN+rVV10": 723.0, "optB88-vdW": 598.0, "RPBE": 498.0}, {"member": "Ru(10-15)", "note": "No temperature can be given in r²SCAN+rVV10. With shared crowding, 423 K. In the model all sites are alike, and each fragment and top has the best place that was found, so on this face every site can act as the step's edge, and the terraces have no paths of their own. As the precursor lands, a ligand already lets go of much of its hold on the metal, so its binding includes that, and its first barriers aren't those of the whole molecule. Whether a search finds such a form is partly chance, and can make similar precursors' binding differ by over 2 eV. The precursor's carbon has no sink in the model's main runs, so any that stays shuts the face, and limits the growth by assumption. A lack of deposition by the precursor alone, or a window's upper end, is therefore no sign that it's stable. In the other limit, if its carbon can also become graphite with no barrier, which may be too easy, the precursor alone first goes on depositing at 625 °C in rev-vdW-DF2. Only bare C atoms and chains become graphite, so any other fragments can jam the face, and delay that by over 100 K.", "rev-vdW-DF2": 898.0}]}, {"quantity": "the width of the film's window of self-limited growth up to 400 °C, in K (25 for each temperature in it)", "methods_and_checks": ["Our own mean-field simulations of thermal ALD on one face of the film, every 25 °C from 50 to 650 °C, with rate constants from plane-wave DFT: rev-vdW-DF2's structures and vibrations, and each functional's single points. Doses are 10 Pa of the precursor for 2 s and 100 Pa of each co-reactant for 10 s. optB88-vdW is close kin to rev-vdW-DF2, and RPBE has no dispersion, which can give a molecule a false barrier to landing. The model has only the film's own surface and buries free carbon only where a quantity says so, so it can miss the decomposition that ends a real window. It assumes that by-products never return, so that an uphill cycle can run, that a dose of Si or B limits itself, and that just one layer of a compound film can react in a cycle, and mixes freely. It also assumes that H and a co-reactant's own species don't crowd the precursor's, though in DFT's layers they do. Many windows rest on that, so a note gives rev-vdW-DF2's value with shared crowding where it differs. Each cycle has its own list of steps, whose choice can change a carbon-bearing precursor's growth hundreds of times, and decide whether there is any. A full layer can jam, since a step's products need their whole size in it, which can give a false lack of growth. Growth can be very sensitive to those sizes: making one residue 7% smaller cut one cycle's a hundredfold, and giving fragments that differ only in H their own sizes, in place of one, moved some onsets by over 200 K, in several functionals alike. Growth counts as the film's where it's near its composition, the precursor doesn't go on depositing with its residues, and no one foreign solid stays favoured, with over one atom a nm² of its foreign elements on the face, through all the doses (in unlimited growth, the precursor's) of the last cycle, or of most of the last ones where they swing. One usually is after some dose, so a real film may be impure. Growth doesn't count as self-limited where a longer dose of the precursor, or of a co-reactant with Al or Zn, was found to raise the deposit steeply, to several layers. All four functionals put every checked deposition from a halide, a carbonyl or RuO4 too far uphill, by about half of its enthalpy's mean size, so a lack of growth, or etching, may be false even where they agree. This model missed our pass mark against published processes (70% of each outcome right, and temperatures within 50 K, better than guessing their median and 75% in order). So did an earlier version, whose cases guided its changes. It ran at its own doses, on flat faces, and is fitted to no case, but wasn't built blind to any. Growth counted, self-limited or not, at any temperature that the paper tried, unless one foreign solid stayed favoured. The figures are rev-vdW-DF2's. Its new cases are too few for a pass. Of 6 processes that grew the metal, it grew it in 3, but all of those are just old cases with one more dose. In 6 that grew an oxide or a nitride, it grew no metal, but nothing else either. For 7 precursors, its temperatures of decomposition were a mean 219 K from the published ones (42% of the absolute temperature; +162 K with its sign), or 120 K (23%; +40 K) if their carbon can become graphite, against 85 K for guessing their median. Many of the published ones are only upper bounds, and one is disputed. On the old cases, which are no test of the changes, it grew the metal in 19 of the 24 that did (RPBE in 4, and rev-vdW-DF2 in 2 if every adsorbate crowds every other), and wrongly in 3 of the 11 that didn't. It was off by 78 K (16%; +58 K) in 18 lowest reported temperatures of growth, against 47 K for guessing, and by 267 K (50%; +255 K) in 8 of decomposition, or 126 K (24%; +37 K) with graphite, against 86 K. Temperatures outside 50 to 650 °C count as those ends, and without graphite 9 of the 15 precursors didn't decompose below 650 °C. Most of the processes that grew the metal burn the ligands of Ru, Rh or Ir, and none confirms the model's growth from a chloride, or of a silicide or an aluminide. The model also missed our pass mark on published processes for Co, Cu, Ni, Pt, W and four nitrides, with no silicide or aluminide among them. They were listed beforehand, but the model was then changed after runs on closely related cycles, and a few weren't calculated. In rev-vdW-DF2 it grew the metal in 13 of 15 that did (7 if every adsorbate crowds every other, and 4 in RPBE), though two of those were only a Cu precursor's own decomposition. The count stayed at 13 until more of nitrogen's steps were added, which made it 14, but that came after these results had been seen, so the gain is no test. It grew the metal in just 2 of 12 more that had been set aside as poorer tests. It grew a conducting nitride in 2 of 10 that did, and only from 450 °C. Of 28 that gave an oxide, another nitride or nothing, it wrongly grew the conductor in 11 (4 with that crowding), and nothing in 14. With O₂ or O₃ as the only co-reactant, all 12 processes of Co, Cu, Ni and W really gave oxides, but it gave the metal in 7. It was off by a mean 122 K (23% of the absolute temperature; +89 K with its sign) in 11 lowest reported temperatures of growth, most of all on the nitrides, against 79 K for guessing their median. In 11 temperatures of decomposition, many only bounds and none on Cu or Ni, it was off by 264 K (51%; +264 K), or 135 K (26%; +84 K) with graphite, against 66 K. Those figures count as 650 °C the 2 that didn't grow below that, and the 7 that didn't decompose (1 with graphite)."], "members": [{"member": "Ru(0001)", "note": "With shared crowding, 0 K. The precursor's own deposition leaves 25 K of rev-vdW-DF2's window if its carbon can also become graphite with no barrier. At 350 °C rev-vdW-DF2 favours solid C after Ru(CH2CHCHCH2)(PhEt), by 0.79 eV an atom; and RuO2 after O3, by 0.77 eV an atom. The model keeps such atoms on top, for another dose to remove, so a real film may be less pure, or that solid. As the precursor lands, a ligand already lets go of much of its hold on the metal, so its binding includes that, and its first barriers aren't those of the whole molecule. Whether a search finds such a form is partly chance, and can make similar precursors' binding differ by over 2 eV. The precursor's carbon has no sink in the model's main runs, so any that stays shuts the face, and limits the growth by assumption. A lack of deposition by the precursor alone, or a window's upper end, is therefore no sign that it's stable. In the other limit, if its carbon can also become graphite with no barrier, which may be too easy, the precursor alone first goes on depositing at 200 °C in rev-vdW-DF2. Only bare C atoms and chains become graphite, so any other fragments can jam the face, and delay that by over 100 K. ", "rev-vdW-DF2": 125.0, "r²SCAN+rVV10": 75.0, "optB88-vdW": 75.0}, {"member": "Ru(10-11)", "note": "With shared crowding, 0 K. The precursor's own deposition leaves 200 K of rev-vdW-DF2's window if its carbon can also become graphite with no barrier. At 300 °C rev-vdW-DF2 favours solid C after Ru(CH2CHCHCH2)(PhEt), by 0.68 eV an atom; and RuO2 after O3, by 0.71 eV an atom. The model keeps such atoms on top, for another dose to remove, so a real film may be less pure, or that solid. As the precursor lands, a ligand already lets go of much of its hold on the metal, so its binding includes that, and its first barriers aren't those of the whole molecule. Whether a search finds such a form is partly chance, and can make similar precursors' binding differ by over 2 eV. The precursor's carbon has no sink in the model's main runs, so any that stays shuts the face, and limits the growth by assumption. A lack of deposition by the precursor alone, or a window's upper end, is therefore no sign that it's stable. In the other limit, if its carbon can also become graphite with no barrier, which may be too easy, the precursor alone first goes on depositing at 400 °C in rev-vdW-DF2. Only bare C atoms and chains become graphite, so any other fragments can jam the face, and delay that by over 100 K. RuO3 leaves as fast as its vapour pressure in the model allows at 650 °C in r²SCAN+rVV10. That rate is an upper bound, and the pressure can be several powers of ten off, so any etching, onset or end of growth there is unsure. Near or below the simulated amounts of O*, DFT's layers rebuild the face or react, so their saturation is unsure, and a real face may go on reacting."}, {"member": "Ru(10-15)", "note": "With shared crowding, 0 K. At 250 °C rev-vdW-DF2 favours solid C after Ru(CH2CHCHCH2)(PhEt), by 0.44 eV an atom; and RuO2 after O3, by 0.72 eV an atom. The model keeps such atoms on top, for another dose to remove, so a real film may be less pure, or that solid. In the model all sites are alike, and each fragment and top has the best place that was found, so on this face every site can act as the step's edge, and the terraces have no paths of their own. As the precursor lands, a ligand already lets go of much of its hold on the metal, so its binding includes that, and its first barriers aren't those of the whole molecule. Whether a search finds such a form is partly chance, and can make similar precursors' binding differ by over 2 eV. The precursor's carbon has no sink in the model's main runs, so any that stays shuts the face, and limits the growth by assumption. A lack of deposition by the precursor alone, or a window's upper end, is therefore no sign that it's stable. In the other limit, if its carbon can also become graphite with no barrier, which may be too easy, the precursor alone first goes on depositing at 625 °C in rev-vdW-DF2. Only bare C atoms and chains become graphite, so any other fragments can jam the face, and delay that by over 100 K. RuO2 or RuO3 leaves as fast as its vapour pressure in the model allows at 550 to 650 °C in rev-vdW-DF2; 600 to 650 °C in r²SCAN+rVV10; 525 to 650 °C in optB88-vdW; 400 to 600 °C in RPBE. That rate is an upper bound, and the pressure can be several powers of ten off, so any etching, onset or end of growth there is unsure. Growth counts as self-limited at 400 to 500 °C in rev-vdW-DF2; 375 to 525 °C in r²SCAN+rVV10; 525 °C in optB88-vdW, though it's unlimited at a lower temperature. Only thresholds tell the two apart, so it may still rise in step with the dose. Up to 400 °C the film is etched as RuO4 in only some functionals (200 and 325 to 400 °C in RPBE), so that may be their error. Near or below the simulated amounts of O*, DFT's layers rebuild the face or react, so their saturation is unsure, and a real face may go on reacting.", "rev-vdW-DF2": 150.0, "optB88-vdW": 0.0, "RPBE": 0.0}]}]}